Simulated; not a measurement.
{"material": "amorphous As₁₃Si₉S₅₅.₄Te₂₂.₆", "family": "chalcogenide glasses", "design": {"Ge": 0, "As": 13, "Sb": 0, "Si": 9, "Ga": 0, "chalcogens": {"S": 71, "Te": 29}}, "nominal_atomic_percent": {"As": 13, "Si": 9, "S": 55.38, "Te": 22.62}, "method": "One small cell of this glass, which a learned potential quenched from the melt. r²SCAN-D3 in the DFT code relaxed the atoms without spin, in a cell whose volume the potential had set, and HSE06 was run on the result. A gap lies between a cell's highest filled and lowest empty levels at Γ. The gap without tail states leaves about four orbitals per hundred atoms out of each band. The formation energy is from the elements' crystals, with no correction. The quench is many orders of magnitude faster than any real melt's, and the glass has no hydrogen or pores, so a deposited film may be denser or lighter. This composition may crystallise or unmix when it is really melted. In tests r²SCAN-D3 lowered the potential's resting cells by 20 to 75 meV/atom, so the potential's structures are approximate.", "check_against_measurements": "None of these values has been checked against measurements.", "atoms_in_the_cell": {"As": 10, "S": 44, "Si": 7, "Te": 18}, "shows_crystalline_order": false, "formation_energy_ev_per_atom": -0.155, "r2scan_gap_ev": 1.097, "r2scan_gap_without_tail_states_ev": 1.834, "hse06_gap_ev": 1.637, "hse06_gap_without_tail_states_ev": 2.415, "relaxation": {"converged": false, "steps": 80, "energy_change_ev": -5.119, "largest_force_left_ev_per_angstrom": 0.105}, "structure_from_the_learned_potential": {"cubic_cell_side_angstrom": 13.321, "positions_angstrom": {"As": [[4.272, 9.216, 11.081], [6.666, 9.536, 0.072], [12.436, 12.932, 0.901], [7.815, 3.896, 8.194], [9.284, 11.532, 1.27], [6.562, 3.554, 4.971], [9.541, 8.401, 5.336], [12.045, 6.703, 12.857], [5.19, 3.433, 13.187], [0.722, 5.248, 1.957]], "S": [[11.174, 0.934, 3.719], [7.776, 7.79, 4.067], [5.505, 5.684, 2.317], [4.531, 2.761, 4.128], [7.645, 6.944, 11.167], [7.678, 1.604, 4.532], [1.052, 0.728, 1.402], [5.352, 1.156, 0.125], [6.705, 3.374, 11.456], [13.315, 11.084, 13.23], [6.632, 4.12, 1.523], [0.927, 6.517, 0.095], [3.537, 2.288, 9.322], [10.978, 7.437, 3.845], [7.15, 10.845, 11.584], [3.34, 12.176, 8.498], [8.334, 10.7, 8.143], [3.021, 5.936, 4.607], [2.385, 11.758, 4.684], [0.433, 12.187, 4.311], [8.852, 4.642, 6.368], [2.602, 3.945, 1.643], [12.484, 3.735, 1.258], [1.723, 3.112, 12.163], [2.928, 12.824, 11.64], [8.736, 1.809, 8.431], [0.045, 12.069, 9.786], [4.026, 7.038, 11.71], [2.06, 9.502, 10.605], [12.199, 8.472, 11.431], [10.138, 9.49, 0.755], [12.132, 1.047, 12.464], [6.101, 0.176, 10.029], [4.619, 9.37, 6.35], [12.101, 5.269, 11.09], [12.737, 7.734, 7.751], [4.429, 9.914, 13.229], [11.593, 9.364, 8.048], [8.679, 0.751, 12.188], [10.493, 11.373, 11.13], [5.997, 3.096, 7.104], [7.101, 11.049, 1.715], [8.9, 6.165, 12.521], [8.759, 7.399, 9.482]], "Si": [[3.966, 0.301, 9.951], [3.9, 4.561, 3.219], [11.506, 10.133, 12.552], [6.649, 1.272, 11.775], [8.796, 11.946, 12.267], [0.26, 2.26, 0.146], [2.093, 11.572, 10.119]], "Te": [[2.596, 4.478, 6.527], [13.051, 11.235, 7.527], [10.051, 10.915, 4.594], [10.979, 5.741, 7.421], [9.141, 6.217, 2.8], [2.299, 6.46, 8.405], [11.702, 1.759, 6.07], [12.631, 9.978, 4.064], [7.289, 12.262, 6.626], [9.982, 4.147, 11.338], [1.151, 2.447, 9.911], [7.096, 8.625, 8.128], [9.367, 2.272, 2.938], [12.483, 4.351, 5.549], [2.477, 9.372, 5.102], [11.003, 2.315, 9.086], [4.717, 5.967, 9.667], [6.019, 10.626, 4.829]]}}, "structure_relaxed_by_dft": {"cubic_cell_side_angstrom": 13.321, "positions_angstrom": {"As": [[4.177, 8.697, 11.211], [6.518, 9.503, 0.156], [12.277, 13.193, 1.212], [8.145, 3.171, 8.023], [8.699, 11.882, 1.353], [6.797, 3.275, 4.77], [9.426, 9.025, 4.933], [11.984, 6.931, 0.221], [5.141, 3.472, 12.716], [1.058, 5.794, 2.408]], "S": [[11.151, 1.522, 4.031], [7.678, 8.145, 3.794], [6.269, 5.576, 1.877], [4.701, 2.991, 3.886], [7.052, 6.509, 11.527], [7.567, 1.253, 4.046], [0.938, 0.843, 1.618], [5.076, 1.204, 12.969], [6.421, 3.28, 10.851], [13.071, 11.455, 13.258], [6.794, 3.777, 1.012], [0.894, 7.086, 0.542], [3.092, 2.114, 9.504], [10.802, 7.35, 4.367], [6.64, 10.942, 11.687], [2.821, 11.988, 8.37], [8.807, 8.611, 7.183], [4.66, 6.356, 4.745], [2.815, 11.705, 3.513], [1.318, 11.999, 4.849], [9.086, 4.772, 6.676], [3.055, 4.984, 1.67], [12.931, 4.071, 2.022], [1.63, 3.401, 12.523], [2.715, 12.518, 11.582], [9.104, 1.171, 7.396], [13.049, 11.336, 9.991], [3.694, 6.519, 11.552], [2.012, 9.171, 10.67], [11.924, 8.546, 11.94], [10.084, 10.008, 1.298], [11.792, 1.752, 13.011], [5.681, 0.025, 9.605], [4.634, 9.848, 6.049], [11.812, 5.318, 11.925], [0.484, 8.534, 5.763], [4.249, 9.272, 0.107], [12.233, 8.964, 6.991], [8.373, 0.692, 11.62], [10.172, 11.301, 11.314], [6.192, 2.874, 6.923], [6.662, 11.083, 1.785], [8.664, 6.63, 12.73], [7.794, 6.241, 9.573]], "Si": [[3.544, 0.054, 9.828], [4.577, 4.981, 3.163], [11.288, 10.341, 12.876], [6.332, 1.202, 11.255], [8.403, 11.959, 12.264], [0.222, 2.577, 0.545], [1.852, 11.219, 10.114]], "Te": [[2.634, 5.334, 5.918], [12.329, 11.317, 7.676], [10.671, 12.589, 4.778], [11.041, 5.331, 7.981], [8.97, 6.159, 3.213], [2.059, 7.507, 7.441], [13.108, 1.538, 7.306], [12.671, 11.167, 3.577], [8.163, 10.884, 7.651], [9.758, 4.429, 12.787], [0.856, 2.518, 10.304], [6.035, 7.25, 8.262], [9.285, 2.101, 2.601], [12.812, 4.222, 6.294], [3.718, 9.452, 3.889], [10.951, 1.24, 8.922], [3.968, 5.699, 9.263], [6.578, 11.282, 5.501]]}}, "run_times": ["a learned potential's quench at 0.5 K/ps in LAMMPS, 4 melts to a run, 4 runs (399 to 401 atoms): 5,088 to 7,345 s each on 4 vCPUs (AMD EPYC).", "a learned potential's quench of 6 small cells in LAMMPS (79 atoms): 208 s on 4 vCPUs (AMD EPYC).", "r²SCAN-D3 relaxation, 6 runs (76 to 79 atoms): 162 to 400 s each on 16 vCPUs (AMD EPYC, Intel Xeon).", "r²SCAN-D3 single point, 6 runs (76 to 79 atoms): 11 to 25 s each on 16 vCPUs (Intel Xeon).", "HSE06 single point, 6 runs (76 to 79 atoms): 26 to 75 s each on 16 vCPUs (Intel Xeon)."]}